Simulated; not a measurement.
{"series": "Substitutional Al at the 1/2⟨110⟩ 60° dislocation in fcc elements", "what_changes": "the host", "about": "These values are gathered from the members' own records, and the series may have further members that aren't given here. A pair of members is compared in the methods that have both. The methods disagree on it if two put it in opposite orders, each by more than any stated margin, and it's otherwise too close to tell if one is within that margin. Signs are counted likewise. A percentage is null where the mean size is within the margin. Agreement between methods doesn't show that they're right.", "quantities": [{"quantity": "the binding energy at the best place found, in eV (positive for attraction)", "methods_and_checks": ["Plane-wave PAW DFT, on periodic arrays of dislocations 1 to 4 nm apart. PBEsol relaxed the structures, or RPBE those of Fe, Co and Ni, and the other methods are single points. This kind of calculation narrowly missed its check against measurements. r²SCAN gave 9 of 13 bindings within a factor of 1.5 (median error 18%), while H in Al, N in Fe, O in Ta and Ag in Al were 36 to 70% too weak. Differences between like cases had 13 of 16 signs right, but a median error of 53%, where 50% was allowed. That covers only the hosts Al, Fe, Ni, Cu, Ag, Ta and W."], "members": [{"member": "Cu", "PBEsol": 0.12, "r²SCAN": 0.1, "RPBE": 0.04}, {"member": "Rh", "r²SCAN": 0.2}, {"member": "Ir", "r²SCAN": 0.4}, {"member": "Pt", "note": "Its record lists doubts.", "PBEsol": 0.02, "r²SCAN": 0.01, "RPBE": 0.02}, {"member": "Au", "note": "Its record lists doubts.", "PBEsol": 0.17, "r²SCAN": 0.15}]}]}